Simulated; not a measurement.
{"material": "amorphous Si₆₆La₃₄ oxide", "family": "silicate, aluminate and oxynitride glasses", "design": {"Al": 0, "Mg": 0, "Sr": 0, "La": 34, "Y": 0, "Sc": 0, "Ta": 0, "Ti": 0, "nitrogen": 0}, "nominal_atomic_percent": {"Si": 23.32, "La": 12.01, "O": 64.66}, "method": "One small cell of this glass, which a learned potential quenched from the melt. r²SCAN in the DFT code relaxed the atoms without spin, in a cell whose volume the potential had set, and HSE06 was run on the result. A gap lies between a cell's highest filled and lowest empty levels at Γ, so tail and defect states count. The formation energy is from the elements' crystals and O₂ and N₂ molecules, with no correction. The quench is many orders of magnitude faster than any real melt's, and the glass has no hydrogen or pores, so a deposited film may be denser or lighter. This composition may crystallise or unmix when it is really melted.", "check_against_measurements": "None of these values has been checked against measurements.", "atoms_in_the_cell": {"La": 10, "O": 53, "Si": 19}, "shows_crystalline_order": false, "formation_energy_ev_per_atom": -3.213, "r2scan_gap_ev": 4.537, "hse06_gap_ev": 5.87, "relaxation": {"converged": true, "steps": 7, "energy_change_ev": -0.169, "largest_force_left_ev_per_angstrom": 0.044}, "structure_from_the_learned_potential": {"cubic_cell_side_angstrom": 10.713, "positions_angstrom": {"La": [[2.458, 10.424, 4.845], [0.734, 1.333, 1.764], [1.023, 6.106, 5.415], [9.895, 2.274, 5.205], [8.665, 5.085, 10.452], [6.083, 7.156, 1.818], [7.336, 7.502, 8.057], [1.81, 3.935, 8.829], [6.083, 3.789, 7.029], [6.428, 0.017, 5.975]], "O": [[8.018, 5.852, 2.363], [4.258, 4.249, 8.883], [8.145, 9.616, 2.417], [2.478, 4.478, 4.793], [2.591, 8.503, 8.109], [0.092, 8.076, 1.63], [9.653, 9.965, 0.274], [3.96, 2.721, 3.388], [2.638, 0.026, 2.489], [7.425, 3.51, 0.721], [4.544, 6.829, 8.616], [8.222, 0.558, 4.526], [1.51, 8.275, 4.015], [9.992, 3.844, 9.049], [1.521, 2.004, 4.26], [2.118, 5.994, 7.621], [8.478, 3.292, 3.158], [6.273, 1.878, 2.499], [9.019, 5.847, 7.674], [7.029, 10.662, 0.132], [4.938, 5.815, 0.399], [0.182, 8.506, 7.032], [3.888, 0.005, 6.74], [8.443, 3.312, 6.863], [10.613, 0.204, 6.036], [6.07, 8.456, 6.216], [5.261, 7.302, 3.899], [4.783, 9.679, 1.042], [4.924, 10.285, 9.188], [2.721, 8.269, 1.613], [1.084, 1.905, 10.243], [10.212, 4.605, 1.758], [3.119, 1.463, 8.803], [5.677, 1.566, 7.769], [6.335, 8.254, 10.187], [1.445, 5.047, 0.067], [8.715, 1.347, 1.495], [6.05, 5.927, 6.153], [1.821, 3.573, 2.293], [0.53, 8.248, 9.722], [8.9, 7.427, 10.497], [6.623, 5.372, 9.093], [2.421, 10.41, 0.011], [9.886, 5.083, 4.341], [4.844, 0.33, 4.178], [1.034, 10.526, 8.538], [1.515, 6.128, 2.589], [9.31, 8.912, 4.864], [6.008, 2.461, 5.096], [10.433, 0.015, 3.237], [0.225, 4.064, 6.699], [8.46, 9.608, 7.266], [3.734, 7.291, 6.073]], "Si": [[1.887, 0.701, 9.573], [5.268, 1.846, 3.794], [3.276, 7.107, 7.641], [3.182, 9.799, 1.317], [9.047, 10.096, 3.749], [1.127, 4.9, 1.603], [5.764, 9.72, 10.42], [1.066, 8.909, 8.37], [8.334, 10.534, 1.047], [9.08, 4.846, 2.993], [9.782, 9.558, 6.34], [9.552, 4.32, 7.547], [1.441, 7.764, 2.496], [5.304, 7.202, 5.492], [7.619, 2.533, 1.942], [2.503, 3.245, 3.805], [10.124, 8.372, 0.176], [4.386, 0.669, 8.107], [5.036, 5.512, 9.549]]}}, "structure_relaxed_by_dft": {"cubic_cell_side_angstrom": 10.713, "positions_angstrom": {"La": [[2.438, 10.424, 4.87], [0.751, 1.339, 1.769], [1.061, 6.098, 5.398], [9.898, 2.295, 5.207], [8.605, 5.089, 10.432], [6.117, 7.11, 1.816], [7.288, 7.484, 7.94], [1.826, 3.958, 8.856], [6.117, 3.823, 7.017], [6.412, 0.075, 5.99]], "O": [[7.998, 5.801, 2.414], [4.24, 4.27, 8.862], [8.161, 9.626, 2.43], [2.512, 4.471, 4.815], [2.554, 8.492, 8.164], [0.159, 8.127, 1.641], [9.655, 9.957, 0.278], [3.997, 2.771, 3.371], [2.625, 0.005, 2.477], [7.415, 3.47, 0.712], [4.515, 6.835, 8.641], [8.247, 0.548, 4.552], [1.561, 8.283, 4.009], [10.034, 3.937, 9.065], [1.578, 1.994, 4.268], [2.089, 5.997, 7.634], [8.548, 3.251, 3.132], [6.314, 1.844, 2.523], [8.982, 5.837, 7.623], [7.027, 10.641, 0.143], [4.984, 5.777, 0.408], [0.181, 8.496, 7.008], [3.852, 10.687, 6.748], [8.497, 3.287, 6.893], [10.658, 0.201, 6.04], [6.015, 8.51, 6.164], [5.2, 7.297, 3.878], [4.769, 9.721, 1.009], [4.961, 10.278, 9.145], [2.773, 8.241, 1.592], [1.044, 1.89, 10.225], [10.223, 4.651, 1.708], [3.073, 1.422, 8.799], [5.593, 1.621, 7.75], [6.323, 8.237, 10.181], [1.534, 5.08, 0.099], [8.736, 1.33, 1.479], [6.01, 5.987, 6.171], [1.795, 3.588, 2.325], [0.419, 8.186, 9.695], [8.859, 7.402, 10.711], [6.602, 5.372, 9.05], [2.36, 10.387, 0.016], [9.949, 5.016, 4.322], [4.819, 0.367, 4.188], [0.968, 10.49, 8.556], [1.519, 6.138, 2.621], [9.368, 8.911, 4.833], [6.027, 2.48, 5.087], [10.448, 0.058, 3.258], [0.256, 4.066, 6.705], [8.457, 9.599, 7.208], [3.686, 7.307, 6.098]], "Si": [[1.836, 0.678, 9.564], [5.281, 1.867, 3.788], [3.252, 7.108, 7.674], [3.179, 9.784, 1.299], [9.067, 10.11, 3.753], [1.143, 4.919, 1.608], [5.768, 9.702, 10.409], [1.011, 8.877, 8.376], [8.339, 10.523, 1.051], [9.118, 4.824, 2.98], [9.796, 9.567, 6.316], [9.585, 4.333, 7.55], [1.496, 7.77, 2.492], [5.246, 7.24, 5.472], [7.646, 2.515, 1.933], [2.526, 3.256, 3.807], [10.101, 8.358, 0.225], [4.356, 0.667, 8.101], [5.03, 5.508, 9.549]]}}, "run_times": ["a learned potential's quench at 7 K/ps in LAMMPS, 4 melts to a run, 4 runs (399 atoms): 3,177 to 3,825 s each on 4 vCPUs (AMD EPYC).", "a learned potential's quench of 6 small cells in LAMMPS (82 atoms): 244 s on 4 vCPUs (AMD EPYC).", "r²SCAN relaxation, 6 runs (82 atoms): 22 to 62 s each on 16 vCPUs (AMD EPYC).", "r²SCAN single point, 6 runs (82 atoms): 7 to 12 s each on 16 vCPUs (AMD EPYC).", "HSE06 single point, 6 runs (82 atoms): 16 to 23 s each on 16 vCPUs (AMD EPYC)."]}